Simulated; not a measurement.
{"material": "P6₃/mmc Cd(0001) on Fm-3m CaF₂(111)", "family": "metals on semiconductors and insulators", "design": {"substrate": "CaF2", "film": "Cd", "fit": 1}, "method": "One abrupt interface between two stoichiometric slabs in vacuum, at 0 K, with the film strained to the substrate. Indices are on the axes of each space group's standard setting. Each crystal was relaxed beforehand in r²SCAN+rVV10 in VASP. The learned potential PET-MAD ranked its faces and endings, and with D3 chose the arrangement, and but for magnetic metals and some other magnets set the film's thinning and inner displacements and each slab's far face, which DFT holds as they are. r²SCAN+rVV10 in our DFT code (PAW, 480 eV, dipole correction) relaxed up to 6 Å on each side of the interface, and the same atoms of each slab alone, for up to three pairs of endings. The values are those of the pair with the highest work of separation less the cost of its two cuts, which is the potential's less what the bare slabs gain in DFT. Band edges are those of the unstrained bulk crystals in HSE06, plus any spin–orbit shift from r²SCAN in VASP, lined up by the atoms' potentials in each slab's middle, and followed to the interface along any field there.", "check_against_measurements": {"summary": "The barriers were compared with published measurements on 249 pairs, whatever face was measured and with a pair's two barriers related by its measured gap, and were 0.45 eV off for electrons and 0.53 for holes (root mean square), with the largest misses on wide gaps. Their differences between two substrates under one metal beat predicting none, though for electrons only narrowly without the gaps of over 5 eV, but those between two metals on one substrate didn't: they were 0.44 eV off against 0.38, though 70% of those measured at 0.2 eV or more had the right sign. The works were compared with those of 62 pairs, mostly from liquid drops on ceramics or glass and then raised by 28% (the median by which the solid metals' calculated surface energies exceed their liquids' measured surface tensions), and were 0.76 J/m² too high on average, most of all on nitrides, SiC and diamond, and their differences were worse than predicting none (1.04 against 0.54 J/m²). The dipole is unchecked. Where two metals' barriers were calculated to differ by 0.65 eV or more, the measured difference was typically a third of that, so a ranking of metals is the calculation's, and may not hold in real contacts. The 25 electron barriers that were calculated at 0.6 eV or less, with 1.5 eV or more for holes, were 0.5 eV too low on average. About a fifth of the library was added after this comparison: most of its magnets, ordered alloys and semimetals, every crystal of over 24 atoms, and those with Pr, Nd or a noble gas. Eleven electron barriers with those metals, seven of them Cr's, were then 0.77 eV off, or 0.43 without Cr on BN, which was 2.2 eV too low. Three more were stopped unfinished.", "properties": {"electron barrier": {"bar": "missed, with an error in a change of substrate of 0.63 eV, against a bar of 0.40 and 1.31 for predicting no change", "least_change_taken_as_resolved": "0.65 eV"}, "hole barrier": {"bar": "missed, with an error in a change of substrate of 0.80 eV, against a bar of 0.40 and 1.71 for predicting no change", "least_change_taken_as_resolved": "0.8 eV"}}, "failed": {"a barrier's change between two metals on one substrate": "an error of 0.44 eV, against a bar of 0.40 and 0.38 for predicting no change", "work of separation": "an error in a change of 1.04 J/m², against a bar of 0.45 and 0.54 for predicting no change"}}, "known_limit": "Against measurements of liquid metals on crystals with a gap, this method's works of separation did worse than predicting no change. They are those of ideal, clean faces, and can be many times the measured ones, above all on diamond, SiC and nitrides. Our DFT code often warns that a k-mesh, which is shifted off Γ, lacks the crystal's symmetry. For 107 bulk crystals with that warning, the HSE06 gaps were within 0.1 eV of VASP's. Its effect on the slabs is untested.", "warnings": ["Nothing tests how far the two crystals would react in time, or whether this interface could be grown. Other faces, endings or oxygen contents can give very different values."], "substrate": {"formula": "CaF2", "space_group": "Fm-3m", "lattice_lengths_A": [5.427, 5.427, 5.427], "face": "(111)", "cells_in_the_ending": 1, "outer_planes_before_relaxing": "F, Ca at 0.8 Å, F at 1.6 Å", "on_the_relaxed_bare_face": "each element's outermost atom lies at a depth of 0.0 Å for F and 0.8 Å for Ca", "hse06_gap_eV": 9.49, "r2scan_rvv10_gap_without_spin_orbit_coupling_eV": 7.94, "spin_orbit_coupling_included": false, "bare_ionisation_energy_eV": 9.65, "bare_electron_affinity_eV": 0.16}, "film": {"formula": "Cd", "space_group": "P6_3/mmc", "lattice_lengths_A": [2.981, 2.981, 5.549], "face": "(0001)", "cells_in_the_ending": 1, "outer_planes_before_relaxing": "Cd, Cd at 2.8 Å", "note": "The lattice lengths are the unstrained crystal's, and the bare levels the strained film's.", "bare_work_function_eV": 3.94}, "fit": "7 cells of Cd(0001) on 4 of CaF₂(111), with [1-540] along [10-1], in 51.0 Å² and 107 atoms; the film is strained by −2.7% and −2.7% in the plane and +5.9% along its normal", "values": {"electron_barrier_eV": 3.27, "hole_barrier_eV": 6.23, "work_of_separation_J_per_m2": 0.34, "shortest_distance_across_A": 2.84, "interface_dipole_eV": 0.51}, "standard_errors": {}, "definitions": {"electron_barrier_eV": "The substrate's conduction edge less the Fermi level.", "hole_barrier_eV": "The Fermi level less the substrate's valence edge.", "work_of_separation_J_per_m2": "The energy to part the interface into two relaxed slabs, with the film still strained.", "shortest_distance_across_A": "The shortest distance between an atom of the substrate and one of the film.", "interface_dipole_eV": "How far joining raises the film's levels against the substrate's, from where a common vacuum level puts them."}, "search": ["the learned potential PET-MAD, with D3's dispersion, relaxed 32 placings, and has a work of separation of 0.50 J/m² for this one", "CaF₂ ends, before relaxing and in one cell of its face, in F, Ca at 0.8 Å, F at 1.6 Å", "Cd ends, before relaxing and in one cell of its face, in Cd, Cd at 2.8 Å"], "other_endings": [], "bonding": "shortest distance across 2.84 Å (Cd–F, the film's atom first); contacts within 1.17 times their covalent radii and 0.7 Å of both atoms' shortest: none", "structure": {"cell_A": [[7.675, 0.0, 0.0], [-3.837, 6.647, 0.0], [0.0, 0.0, 46.08]], "symbols": "F Ca F F Ca F F Ca F F Ca F F Ca F F Ca F F Ca F F Ca F F Ca F F Ca F F Ca F F Ca F F Ca F F Ca F F Ca F F Ca F F Ca F F Ca F F Ca F F Ca F F Ca F F Ca F F Ca F F Ca F Cd Cd Cd Cd Cd Cd Cd Cd Cd Cd Cd Cd Cd Cd Cd Cd Cd Cd Cd Cd Cd Cd Cd Cd Cd Cd Cd Cd Cd Cd Cd Cd Cd Cd Cd", "substrate_atoms": 72, "positions_from_the_learned_potential_A": [[0.0, 0.0, 7.1], [1.92, 1.11, 7.91], [0.0, 2.22, 8.7], [1.92, 1.11, 10.24], [-0.0, 2.21, 11.02], [3.84, 6.64, 11.81], [0.0, 2.22, 13.38], [0.0, 0.0, 14.17], [1.92, 1.11, 14.95], [0.0, 0.0, 16.52], [1.92, 1.11, 17.3], [0.0, 2.22, 18.08], [1.92, 1.11, 19.69], [-0.0, 2.22, 20.4], [0.0, 0.0, 21.24], [-0.0, 2.21, 22.81], [3.84, 6.65, 23.51], [1.87, 1.12, 24.47], [-1.91, 3.33, 7.1], [0.0, 4.43, 7.91], [-1.91, 5.54, 8.7], [0.0, 4.43, 10.24], [-1.92, 5.54, 11.02], [5.76, 3.32, 11.81], [-1.92, 5.54, 13.38], [-1.92, 3.32, 14.17], [0.0, 4.43, 14.95], [-1.92, 3.32, 16.52], [-0.0, 4.43, 17.3], [-1.92, 5.54, 18.08], [0.0, 4.43, 19.69], [-1.92, 5.54, 20.4], [5.75, 3.32, 21.27], [-1.92, 5.54, 22.81], [-1.9, 3.32, 23.55], [-0.0, 4.43, 24.42], [3.84, 0.0, 7.1], [5.76, 1.11, 7.91], [3.84, 2.22, 8.7], [5.76, 1.11, 10.24], [3.83, 2.21, 11.02], [0.0, 6.64, 11.81], [3.84, 2.22, 13.38], [3.84, -0.0, 14.17], [5.76, 1.11, 14.95], [3.84, -0.0, 16.52], [5.76, 1.11, 17.3], [3.84, 2.22, 18.08], [5.75, 1.11, 19.69], [3.84, 2.21, 20.41], [3.84, 0.0, 21.27], [3.84, 2.22, 22.85], [-0.01, 6.63, 23.55], [5.76, 1.05, 24.47], [1.92, 3.33, 7.1], [3.84, 4.43, 7.91], [1.92, 5.54, 8.7], [3.84, 4.43, 10.24], [1.92, 5.54, 11.02], [1.92, 3.32, 11.81], [1.92, 5.54, 13.38], [1.92, 3.32, 14.17], [3.84, 4.43, 14.95], [1.92, 3.32, 16.52], [3.84, 4.43, 17.3], [1.92, 5.54, 18.08], [3.84, 4.43, 19.69], [1.92, 5.54, 20.4], [1.92, 3.32, 21.26], [1.93, 5.54, 22.81], [1.91, 3.33, 23.55], [3.88, 4.46, 24.47], [3.84, 2.15, 38.98], [4.39, 0.57, 36.05], [3.84, 2.15, 33.11], [4.4, 0.59, 30.28], [3.82, 2.21, 27.57], [1.64, 4.05, 38.98], [2.19, 2.47, 36.05], [1.64, 4.05, 33.11], [2.18, 2.48, 30.29], [1.64, 4.12, 27.43], [1.1, 1.2, 38.98], [-2.19, 6.26, 36.05], [1.1, 1.2, 33.11], [-2.2, 6.29, 30.17], [1.12, 1.26, 26.95], [-0.55, 5.95, 38.98], [0.0, 4.36, 36.05], [-0.55, 5.95, 33.11], [0.0, 4.39, 30.19], [-0.57, 6.01, 27.46], [-1.1, 3.1, 38.98], [-0.55, 1.52, 36.05], [-1.1, 3.1, 33.11], [-0.54, 1.52, 30.09], [-1.1, 3.15, 27.44], [6.03, 0.25, 38.98], [2.74, 5.31, 36.05], [6.03, 0.26, 33.11], [2.75, 5.34, 30.18], [6.0, 0.33, 26.96], [4.39, 5.0, 38.98], [4.93, 3.41, 36.05], [4.38, 5.0, 33.11], [4.94, 3.45, 30.3], [4.37, 5.03, 26.96]], "relaxed_positions_A": [[0.0, 0.0, 7.1], [1.92, 1.11, 7.91], [0.0, 2.22, 8.7], [1.92, 1.11, 10.24], [-0.0, 2.21, 11.02], [3.84, 6.64, 11.81], [0.0, 2.22, 13.38], [0.0, 0.0, 14.17], [1.92, 1.11, 14.95], [0.0, 0.0, 16.52], [1.92, 1.11, 17.3], [0.0, 2.22, 18.08], [1.92, 1.11, 19.65], [-0.0, 2.22, 20.43], [-0.0, -0.0, 21.21], [-0.0, 2.21, 22.77], [3.84, 6.64, 23.54], [1.9, 1.11, 24.35], [-1.91, 3.33, 7.1], [0.0, 4.43, 7.91], [-1.91, 5.54, 8.7], [0.0, 4.43, 10.24], [-1.92, 5.54, 11.02], [5.76, 3.32, 11.81], [-1.92, 5.54, 13.38], [-1.92, 3.32, 14.17], [0.0, 4.43, 14.95], [-1.92, 3.32, 16.52], [0.0, 4.43, 17.3], [-1.92, 5.54, 18.08], [-0.0, 4.43, 19.65], [-1.92, 5.54, 20.43], [5.75, 3.32, 21.23], [-1.92, 5.54, 22.77], [-1.91, 3.32, 23.56], [-0.0, 4.43, 24.32], [3.84, 0.0, 7.1], [5.76, 1.11, 7.91], [3.84, 2.22, 8.7], [5.76, 1.11, 10.24], [3.83, 2.21, 11.02], [0.0, 6.64, 11.81], [3.84, 2.22, 13.38], [3.84, 0.0, 14.17], [5.76, 1.11, 14.95], [3.84, 0.0, 16.52], [5.76, 1.11, 17.3], [3.84, 2.22, 18.08], [5.75, 1.11, 19.65], [3.84, 2.21, 20.44], [3.84, 0.0, 21.23], [3.84, 2.21, 22.78], [-0.0, 6.64, 23.56], [5.76, 1.09, 24.35], [1.92, 3.33, 7.1], [3.84, 4.43, 7.91], [1.92, 5.54, 8.7], [3.84, 4.43, 10.24], [1.92, 5.54, 11.02], [1.92, 3.32, 11.81], [1.92, 5.54, 13.38], [1.92, 3.32, 14.17], [3.84, 4.43, 14.95], [1.92, 3.32, 16.52], [3.84, 4.43, 17.3], [1.92, 5.54, 18.08], [3.84, 4.43, 19.65], [1.92, 5.54, 20.43], [1.92, 3.32, 21.22], [1.92, 5.54, 22.77], [1.91, 3.33, 23.56], [3.85, 4.44, 24.35], [3.83, 2.18, 38.91], [4.38, 0.59, 35.98], [3.83, 2.18, 33.04], [4.4, 0.6, 30.23], [3.83, 2.19, 27.41], [1.63, 4.07, 38.91], [2.18, 2.49, 35.98], [1.63, 4.08, 33.04], [2.19, 2.5, 30.22], [1.64, 4.1, 27.37], [1.09, 1.23, 38.91], [-2.2, 6.29, 35.98], [1.09, 1.23, 33.04], [-2.2, 6.3, 30.15], [1.11, 1.25, 27.08], [-0.56, 5.97, 38.91], [-0.01, 4.39, 35.98], [-0.56, 5.97, 33.04], [0.0, 4.4, 30.14], [-0.56, 5.99, 27.39], [-1.11, 3.13, 38.91], [-0.56, 1.54, 35.98], [-1.11, 3.13, 33.04], [-0.54, 1.54, 30.12], [-1.1, 3.14, 27.38], [6.02, 0.28, 38.91], [2.73, 5.34, 35.98], [6.02, 0.28, 33.04], [2.75, 5.35, 30.14], [6.02, 0.31, 27.1], [4.38, 5.02, 38.91], [4.92, 3.44, 35.98], [4.37, 5.03, 33.04], [4.94, 3.46, 30.23], [4.38, 5.03, 27.1]], "largest_force_eV_per_A": 0.025}, "run_times": ["structure search with the learned potential PET-MAD and D3 (107 atoms): 100 s on 16 vCPUs (AMD EPYC).", "r²SCAN+rVV10 potentials and edges of a bulk crystal in our DFT code (3 atoms): 9 s on 16 vCPUs (Intel Xeon).", "HSE06 band edges of a bulk crystal in our DFT code (3 atoms): 5 s on 16 vCPUs (Intel Xeon).", "r²SCAN+rVV10 relaxation of a slab in our DFT code, 3 runs (35 to 107 atoms): 58 to 1,111 s each on 16 vCPUs (Intel Xeon).", "r²SCAN+rVV10 single point of a slab in our DFT code, 3 runs (35 to 107 atoms): 164 to 637 s each on 16 vCPUs (Intel Xeon)."]}